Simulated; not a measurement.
{"material": "P6₃/mmc Co(0001) on R-3m LiCoO₂(0001)", "family": "metals on semiconductors and insulators", "design": {"substrate": "LiCoO2", "film": "Co", "fit": 1}, "method": "One abrupt interface between two stoichiometric slabs in vacuum, at 0 K, with the film strained to the substrate. Indices are on the axes of each space group's standard setting. Each crystal was relaxed beforehand in r²SCAN+rVV10 in VASP. The learned potential PET-MAD ranked its faces and endings, and with D3 chose the arrangement, and but for magnetic metals and some other magnets set the film's thinning and inner displacements and each slab's far face, which DFT holds as they are. r²SCAN+rVV10 in our DFT code (PAW, 480 eV, dipole correction) relaxed up to 6 Å on each side of the interface, and the same atoms of each slab alone, for up to three pairs of endings. The values are those of the pair with the highest work of separation less the cost of its two cuts, which is the potential's less what the bare slabs gain in DFT. Band edges are those of the unstrained bulk crystals in HSE06, plus any spin–orbit shift from r²SCAN in VASP, lined up by the atoms' potentials in each slab's middle, and followed to the interface along any field there.", "check_against_measurements": {"summary": "The barriers were compared with published measurements on 249 pairs, whatever face was measured and with a pair's two barriers related by its measured gap, and were 0.45 eV off for electrons and 0.53 for holes (root mean square), with the largest misses on wide gaps. Their differences between two substrates under one metal beat predicting none, though for electrons only narrowly without the gaps of over 5 eV, but those between two metals on one substrate didn't: they were 0.44 eV off against 0.38, though 70% of those measured at 0.2 eV or more had the right sign. The works were compared with those of 62 pairs, mostly from liquid drops on ceramics or glass and then raised by 28% (the median by which the solid metals' calculated surface energies exceed their liquids' measured surface tensions), and were 0.76 J/m² too high on average, most of all on nitrides, SiC and diamond, and their differences were worse than predicting none (1.04 against 0.54 J/m²). The dipole is unchecked. Where two metals' barriers were calculated to differ by 0.65 eV or more, the measured difference was typically a third of that, so a ranking of metals is the calculation's, and may not hold in real contacts. The 25 electron barriers that were calculated at 0.6 eV or less, with 1.5 eV or more for holes, were 0.5 eV too low on average. About a fifth of the library was added after this comparison: most of its magnets, ordered alloys and semimetals, every crystal of over 24 atoms, and those with Pr, Nd or a noble gas. Eleven electron barriers with those metals, seven of them Cr's, were then 0.77 eV off, or 0.43 without Cr on BN, which was 2.2 eV too low. Three more were stopped unfinished.", "properties": {"electron barrier": {"bar": "missed, with an error in a change of substrate of 0.63 eV, against a bar of 0.40 and 1.31 for predicting no change", "least_change_taken_as_resolved": "0.65 eV"}, "hole barrier": {"bar": "missed, with an error in a change of substrate of 0.80 eV, against a bar of 0.40 and 1.71 for predicting no change", "least_change_taken_as_resolved": "0.8 eV"}}, "failed": {"a barrier's change between two metals on one substrate": "an error of 0.44 eV, against a bar of 0.40 and 0.38 for predicting no change", "work of separation": "an error in a change of 1.04 J/m², against a bar of 0.45 and 0.54 for predicting no change"}}, "known_limit": "Against measurements of liquid metals on crystals with a gap, this method's works of separation did worse than predicting no change. They are those of ideal, clean faces, and can be many times the measured ones, above all on diamond, SiC and nitrides. Our DFT code often warns that a k-mesh, which is shifted off Γ, lacks the crystal's symmetry. For 107 bulk crystals with that warning, the HSE06 gaps were within 0.1 eV of VASP's. Its effect on the slabs is untested.", "warnings": ["LiCoO₂ is taken to have no magnetic order, and so has no spin here, whether or not r²SCAN would give it a moment.", "Nothing tests how far the two crystals would react in time, or whether this interface could be grown. Other faces, endings or oxygen contents can give very different values."], "caution": "Some of these results are doubtful; see the notes after them.", "substrate": {"formula": "LiCoO2", "space_group": "R-3m", "lattice_lengths_A": [2.803, 2.803, 13.86], "face": "(0001)", "cells_in_the_ending": 2, "outer_planes_before_relaxing": "Li, O₂ at 1.3 Å, Co₂ at 2.3 Å", "on_the_relaxed_bare_face": "each element's outermost atom lies at a depth of 0.0 Å for Li, 0.9 Å for O and 1.9 Å for Co", "hse06_gap_eV": 4.25, "r2scan_rvv10_gap_without_spin_orbit_coupling_eV": 1.92, "spin_orbit_coupling_included": false, "bare_ionisation_energy_eV": 4.05, "bare_electron_affinity_eV": -0.21}, "film": {"formula": "Co", "space_group": "P6_3/mmc", "lattice_lengths_A": [2.466, 2.466, 4.003], "face": "(0001)", "cells_in_the_ending": 1, "outer_planes_before_relaxing": "Co, Co at 2.0 Å", "note": "The lattice lengths are the unstrained crystal's, and the bare levels the strained film's.", "bare_work_function_eV": 5.17}, "fit": "8 cells of Co(0001) on 6 of LiCoO₂(0001), with [11-20] along [1-100], in 40.8 Å² and 144 atoms; the film is strained by −1.6% and −1.6% in the plane and +1.7% along its normal", "values": {"electron_barrier_eV": 2.49, "hole_barrier_eV": 1.76, "work_of_separation_J_per_m2": 0.83, "shortest_distance_across_A": 2.6, "interface_dipole_eV": 2.88}, "standard_errors": {}, "definitions": {"electron_barrier_eV": "The substrate's conduction edge less the Fermi level.", "hole_barrier_eV": "The Fermi level less the substrate's valence edge.", "work_of_separation_J_per_m2": "The energy to part the interface into two relaxed slabs, with the film still strained.", "shortest_distance_across_A": "The shortest distance between an atom of the substrate and one of the film.", "interface_dipole_eV": "How far joining raises the film's levels against the substrate's, from where a common vacuum level puts them."}, "search": ["the learned potential PET-MAD, with D3's dispersion, relaxed 32 placings, and has a work of separation of 1.20 J/m² for this one", "LiCoO₂(0001) is made neutral by a partly filled outer plane, and ends, before relaxing and in 2 cells of its face, in Li, O₂ at 1.3 Å, Co₂ at 2.3 Å", "Co ends, before relaxing and in one cell of its face, in Co, Co at 2.0 Å", "the potential has no spin, and was given Ni in place of Co", "in the search, ferromagnetic Co kept its bulk's structure throughout"], "other_endings": [], "bonding": "shortest distance across 2.60 Å (Co–Li, the film's atom first); contacts within 1.17 times their covalent radii and 0.7 Å of both atoms' shortest: Co–Li 12.2 per nm² at 2.60–2.93 Å", "structure": {"cell_A": [[-4.205, -2.428, 0.0], [4.205, -7.283, 0.0], [0.0, 0.0, 44.8]], "symbols": "Li O O Co Co O O Li Li O O Co Co O O Li Li O O Co Co O O Li Li O O Co Co O O Li Li O O Co Co O O Li Li O O Co Co O O Li Li O O Co Co O O Li Li O O Co Co O O Li Li O O Co Co O O Li Li O O Co Co O O Li Li O O Co Co O O Li Li O O Co Co O O Li Co Co Co Co Co Co Co Co Co Co Co Co Co Co Co Co Co Co Co Co Co Co Co Co Co Co Co Co Co Co Co Co Co Co Co Co Co Co Co Co Co Co Co Co Co Co Co Co", "substrate_atoms": 96, "positions_from_the_learned_potential_A": [[-0.04, -6.5, 7.15], [-1.39, -7.28, 8.09], [-0.02, -4.87, 8.03], [1.41, -5.66, 9.05], [-1.41, -5.67, 9.1], [0.01, -6.47, 10.09], [1.39, -4.06, 10.08], [0.0, -4.86, 11.38], [-1.4, -7.28, 11.39], [-1.4, -5.66, 12.7], [1.4, -5.66, 12.7], [1.4, -4.05, 13.72], [0.0, -6.47, 13.72], [0.0, -4.86, 14.74], [-1.4, -7.28, 14.74], [1.4, -5.66, 16.03], [-1.4, -5.66, 16.03], [-0.0, -6.47, 17.32], [1.4, -4.05, 17.32], [-1.4, -7.28, 18.34], [0.0, -4.86, 18.34], [1.4, -5.66, 19.36], [-1.4, -5.66, 19.36], [1.41, -4.04, 20.69], [0.0, -6.47, 20.7], [-0.01, -4.86, 21.95], [-1.38, -7.27, 21.97], [-1.41, -5.67, 23.02], [1.41, -5.66, 22.97], [1.38, -4.06, 23.94], [0.03, -6.46, 23.99], [0.01, -4.84, 25.09], [-1.44, -4.07, 7.15], [-2.79, -4.85, 8.09], [-1.42, -2.44, 8.03], [0.01, -3.23, 9.05], [-2.81, -3.24, 9.1], [-1.39, -4.04, 10.09], [-0.02, -1.63, 10.08], [-1.4, -2.43, 11.38], [-2.8, -4.85, 11.39], [-2.8, -3.24, 12.7], [-0.0, -3.24, 12.7], [0.0, -1.62, 13.72], [-1.4, -4.05, 13.72], [-1.4, -2.43, 14.74], [-2.8, -4.86, 14.74], [0.0, -3.24, 16.03], [-2.8, -3.24, 16.03], [-1.4, -4.05, 17.32], [-0.0, -1.62, 17.32], [-2.8, -4.86, 18.34], [-1.4, -2.43, 18.34], [0.0, -3.24, 19.36], [-2.8, -3.24, 19.36], [-0.0, -1.62, 20.69], [-1.4, -4.04, 20.7], [-1.41, -2.43, 21.95], [-2.78, -4.84, 21.97], [-2.81, -3.24, 23.02], [0.01, -3.23, 22.97], [-0.02, -1.63, 23.95], [-1.37, -4.03, 23.99], [-1.37, -2.4, 25.13], [-2.85, -1.64, 7.15], [-4.19, -2.42, 8.09], [1.38, -7.29, 8.03], [-1.39, -0.81, 9.05], [-0.01, -8.1, 9.1], [-2.79, -1.61, 10.09], [2.79, -6.48, 10.08], [1.4, -7.28, 11.38], [-4.2, -2.43, 11.39], [-0.0, -8.09, 12.7], [2.8, -8.09, 12.7], [2.8, -6.47, 13.72], [1.4, -8.9, 13.72], [1.4, -7.28, 14.74], [0.0, -9.71, 14.74], [2.8, -8.09, 16.03], [0.0, -8.09, 16.03], [1.4, -8.9, 17.32], [2.8, -6.47, 17.32], [0.0, -9.71, 18.34], [1.4, -7.28, 18.34], [2.8, -8.09, 19.36], [0.0, -8.09, 19.36], [2.81, -6.47, 20.69], [-2.8, -1.62, 20.7], [1.39, -7.29, 21.95], [-4.19, -2.42, 21.97], [-0.0, -8.09, 23.02], [-1.39, -0.81, 22.97], [2.78, -6.48, 23.95], [-2.77, -1.6, 23.99], [1.45, -7.27, 25.12], [3.15, -7.28, 37.65], [-1.76, -1.21, 35.62], [3.15, -7.28, 33.58], [-1.76, -1.21, 31.54], [3.15, -7.28, 29.51], [-1.76, -1.21, 27.47], [-1.06, -7.28, 37.65], [2.45, -6.06, 35.62], [-1.06, -7.28, 33.58], [2.45, -6.06, 31.54], [-1.06, -7.28, 29.51], [2.45, -6.06, 27.47], [1.05, -8.49, 37.65], [-3.86, -2.42, 35.62], [1.05, -8.49, 33.58], [-3.86, -2.42, 31.54], [1.05, -8.49, 29.51], [-3.86, -2.42, 27.47], [1.05, -6.06, 37.65], [0.35, -7.28, 35.62], [1.05, -6.06, 33.58], [0.35, -7.28, 31.54], [1.05, -6.06, 29.51], [0.35, -7.28, 27.47], [1.05, -3.63, 37.65], [0.35, -4.85, 35.62], [1.05, -3.63, 33.58], [0.35, -4.85, 31.54], [1.05, -3.63, 29.51], [0.35, -4.85, 27.47], [-3.16, -3.63, 37.65], [0.35, -2.42, 35.62], [-3.16, -3.63, 33.58], [0.35, -2.42, 31.54], [-3.16, -3.63, 29.51], [0.35, -2.42, 27.47], [-1.06, -4.85, 37.65], [-1.76, -6.06, 35.62], [-1.06, -4.85, 33.58], [-1.76, -6.06, 31.54], [-1.06, -4.85, 29.51], [-1.76, -6.06, 27.47], [-1.06, -2.42, 37.65], [-1.76, -3.63, 35.62], [-1.06, -2.42, 33.58], [-1.76, -3.63, 31.54], [-1.06, -2.42, 29.51], [-1.76, -3.63, 27.47]], "relaxed_positions_A": [[-0.04, -6.5, 7.15], [-1.39, -7.28, 8.09], [-0.02, -4.87, 8.03], [1.41, -5.66, 9.05], [-1.41, -5.67, 9.1], [0.01, -6.47, 10.09], [1.39, -4.06, 10.08], [0.0, -4.86, 11.38], [-1.4, -7.28, 11.39], [-1.4, -5.66, 12.7], [1.4, -5.66, 12.7], [1.4, -4.05, 13.72], [0.0, -6.47, 13.72], [0.0, -4.86, 14.74], [-1.4, -7.28, 14.74], [1.4, -5.66, 16.03], [-1.4, -5.66, 16.03], [0.0, -6.47, 17.32], [1.4, -4.05, 17.32], [-1.4, -7.28, 18.34], [0.0, -4.86, 18.34], [1.4, -5.66, 19.36], [-1.4, -5.66, 19.36], [1.4, -4.05, 20.66], [0.0, -6.47, 20.66], [-0.01, -4.86, 21.94], [-1.39, -7.27, 21.96], [-1.41, -5.67, 22.99], [1.41, -5.66, 22.95], [1.38, -4.06, 23.93], [0.03, -6.46, 23.97], [0.0, -4.85, 25.04], [-1.44, -4.07, 7.15], [-2.79, -4.85, 8.09], [-1.42, -2.44, 8.03], [0.01, -3.23, 9.05], [-2.81, -3.24, 9.1], [-1.39, -4.04, 10.09], [-0.02, -1.63, 10.08], [-1.4, -2.43, 11.38], [-2.8, -4.85, 11.39], [-2.8, -3.24, 12.7], [0.0, -3.24, 12.7], [0.0, -1.62, 13.72], [-1.4, -4.05, 13.72], [-1.4, -2.43, 14.74], [-2.8, -4.86, 14.74], [0.0, -3.24, 16.03], [-2.8, -3.24, 16.03], [-1.4, -4.05, 17.32], [0.0, -1.62, 17.32], [-2.8, -4.86, 18.34], [-1.4, -2.43, 18.34], [0.0, -3.24, 19.36], [-2.8, -3.24, 19.36], [0.0, -1.62, 20.66], [-1.4, -4.04, 20.66], [-1.41, -2.43, 21.94], [-2.79, -4.85, 21.96], [-2.81, -3.24, 22.99], [0.01, -3.23, 22.95], [-0.01, -1.63, 23.93], [-1.38, -4.03, 23.97], [-1.38, -2.41, 25.04], [-2.85, -1.64, 7.15], [-4.19, -2.42, 8.09], [1.38, -7.29, 8.03], [-1.39, -0.81, 9.05], [-0.01, -8.1, 9.1], [-2.79, -1.61, 10.09], [2.79, -6.48, 10.08], [1.4, -7.28, 11.38], [-4.2, -2.43, 11.39], [0.0, -8.09, 12.7], [2.8, -8.09, 12.7], [2.8, -6.47, 13.72], [1.4, -8.9, 13.72], [1.4, -7.28, 14.74], [0.0, -9.71, 14.74], [2.8, -8.09, 16.03], [0.0, -8.09, 16.03], [1.4, -8.9, 17.32], [2.8, -6.47, 17.32], [0.0, -9.71, 18.34], [1.4, -7.28, 18.34], [2.8, -8.09, 19.36], [0.0, -8.09, 19.36], [2.8, -6.47, 20.66], [-2.8, -1.62, 20.66], [1.39, -7.29, 21.94], [-4.19, -2.42, 21.96], [-0.0, -8.09, 22.99], [-1.39, -0.8, 22.95], [2.79, -6.48, 23.93], [-2.78, -1.6, 23.97], [1.43, -7.27, 25.04], [3.15, -7.28, 37.62], [-1.76, -1.21, 35.59], [3.15, -7.28, 33.55], [-1.75, -1.21, 31.55], [3.15, -7.26, 29.47], [-1.76, -1.21, 27.56], [-1.05, -7.28, 37.62], [2.45, -6.06, 35.59], [-1.05, -7.28, 33.55], [2.45, -6.07, 31.57], [-1.07, -7.26, 29.47], [2.45, -6.06, 27.51], [1.05, -8.49, 37.62], [-3.86, -2.42, 35.59], [1.05, -8.49, 33.55], [-3.85, -2.43, 31.56], [1.04, -8.49, 29.48], [-3.85, -2.42, 27.47], [1.05, -6.06, 37.62], [0.35, -7.28, 35.59], [1.05, -6.06, 33.55], [0.35, -7.28, 31.56], [1.05, -6.06, 29.51], [0.34, -7.27, 27.56], [1.05, -3.64, 37.62], [0.35, -4.85, 35.59], [1.05, -3.64, 33.55], [0.35, -4.85, 31.56], [1.04, -3.61, 29.49], [0.36, -4.85, 27.61], [-3.16, -3.64, 37.62], [0.35, -2.42, 35.59], [-3.16, -3.64, 33.55], [0.35, -2.43, 31.56], [-3.17, -3.62, 29.45], [0.34, -2.43, 27.5], [-1.05, -4.85, 37.62], [-1.76, -6.06, 35.59], [-1.05, -4.85, 33.55], [-1.75, -6.07, 31.57], [-1.07, -4.84, 29.5], [-1.76, -6.06, 27.5], [-1.05, -2.42, 37.62], [-1.76, -3.64, 35.59], [-1.05, -2.42, 33.55], [-1.76, -3.64, 31.56], [-1.06, -2.42, 29.49], [-1.75, -3.65, 27.54]], "largest_force_eV_per_A": 0.009}, "notes_on_the_results": {"warnings": ["LiCoO₂'s bare levels, and so the dipole, are those of its partly filled plane, and may be far from a real surface's. So may the line-up, where the crystals hardly bond."]}, "run_times": ["structure search with the learned potential PET-MAD and D3 (144 atoms): 298 s on 16 vCPUs (Intel Xeon).", "r²SCAN+rVV10 potentials and edges of a bulk crystal in our DFT code (4 atoms): 6 s on 16 vCPUs (AMD EPYC).", "HSE06 band edges of a bulk crystal in our DFT code (4 atoms): 6 s on 16 vCPUs (AMD EPYC).", "r²SCAN+rVV10 relaxation of a slab in our DFT code, 3 runs (48 to 144 atoms): 80 to 2,182 s each on 16 vCPUs (Intel Xeon).", "r²SCAN+rVV10 single point of a slab in our DFT code (144 atoms): 618 s on 60 vCPUs (AMD EPYC).", "r²SCAN+rVV10 single point of a slab in our DFT code, 2 runs (48 to 96 atoms): 287 to 292 s each on 16 vCPUs (Intel Xeon)."]}